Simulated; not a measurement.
{"formula": "Bi2ZnF12", "space_group": "P-1", "property": "effective masses", "method": {"name": "r²SCAN+rVV10 without spin–orbit coupling or phonons, as the bare bands' conductivity masses, averaged over each edge's carriers at 300 K", "program": "The DFT code and BoltzTraP2 26.3.1", "known_error": "We have no test on bands as narrow as its holes', whose masses depend strongly on the functional, and whose real carriers often hop as small polarons, while in our tests the electrons' masses of 12 semiconductors were 8% off HSE06's."}, "notes": ["A carrier's mass is the harmonic mean over directions.", "The distance to the next band is the least at one k-point, among the states within 0.1 eV of the edge.", "Spin–orbit coupling on its heavy atoms can change the masses markedly.", "Values are capped at 50 mₑ. A heavier mass is only rough, and the interpolation's noise can make it far too light.", "Coordinates of k are in the reciprocal axes of the conventional cell.", "The remaining notes are on the crystal's structure and ground state.", "The gap of a halide in r²SCAN+rVV10 is typically 25 to 35% too narrow, by our tests."], "caution": "Some of these results are doubtful; see the notes after them.", "structure": {"cell": {"a": 4.99, "b": 5.457, "c": 8.587, "alpha": 74.2, "beta": 89.67, "gamma": 63.41}, "sites": [["Bi", "2i", 0.2636, 0.518, 0.7262], ["Zn", "1a", 0, 0, 0], ["F", "2i", 0.0074, 0.2577, 0.127], ["F", "2i", 0.0521, 0.2469, 0.4632], ["F", "2i", 0.0594, 0.2593, 0.8004], ["F", "2i", 0.4497, 0.7513, 0.0583], ["F", "2i", 0.4444, 0.7496, 0.38], ["F", "2i", 0.4662, 0.7589, 0.7134]], "relaxed_in": "r²SCAN+rVV10", "starting_structure": "a guess, made by putting other elements into another crystal's structure, and relaxing or resizing it with learned potentials"}, "values": {"electron_mass_mₑ": 0.83, "electron_masses_by_direction_mₑ": {"at 9° from the normal to the ac plane": 0.79, "at 10° from [10−1]": 0.84, "at 24° from a": 0.87}, "electron_mass_within_layers_mₑ": 0.83, "electron_density_of_states_mass_mₑ": 0.81, "effective_density_of_conduction_states_at_300_K_per_cm3": 1.8e+19, "conduction_bottom_at": "Γ", "distance_to_the_next_conduction_band_eV": 0.77, "hole_mass_mₑ": 17, "hole_masses_by_direction_mₑ": {"at 6° from [1−10]": 7.4, "at 12° from [110]": 30, "normal to the ab plane": "over 50"}, "hole_mass_within_layers_mₑ": 12, "hole_density_of_states_mass_mₑ": 20, "effective_density_of_valence_states_at_300_K_per_cm3": 2.2e+21, "valence_top_at": "zone-boundary point k = (0, 0, 0.5)", "distance_to_the_next_valence_band_eV": 0.0}, "ground_state": {"method": "r²SCAN+rVV10", "program": "dft", "energy_above_hull_meV_per_atom": 0, "magnetic_order": "none"}, "notes_on_the_results": {"notes": ["The valence band comes within 0.02 eV of its top at Γ too.", "Holes, whose edge lies at the zone-boundary point k = (0, 0, 0.5): 7.43 mₑ at 6° from [1−10], 30.5 at 12° from [110] and 83 normal to the ab plane, with a harmonic mean of 16.7. Within the layers the mass runs from 7.43 mₑ at 6° from [1−10] to 30.5 at 12° from [110], with a harmonic mean of 12.0. Their band comes within 0.02 eV of that edge at Γ, where the gap counts as direct. Their density-of-states mass, with all bands and valleys, is 20.0 mₑ. At the edge's own wavevector, the next band lies 0.10 eV lower. Among the states within 0.1 eV of the edge, that vertical distance falls to zero.", "HSE06 puts the valence top at zone-boundary point k = (0.5, 0, 0), so the holes' masses may differ from these."]}, "run_times": {"this_property": ["r²SCAN+rVV10 single point with band energies, 5 runs (15 atoms, 48 k-points): from 10 s (bands at 162 k-points) to 22 s (bands at 320 k-points) on 16 vCPUs, summing to 72 s.", "r²SCAN+rVV10 single point with band energies (15 atoms, 48 k-points, bands at 1 k-point): 8 s on 4 vCPUs (AMD EPYC).", "BoltzTraP2, band interpolation and Boltzmann transport (15 atoms, 9 bands, 604 irreducible k-points): 14 s on 4 vCPUs (AMD EPYC).", "Together these used 21 vCPU-minutes."]}}